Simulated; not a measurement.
{"formula": "Fr3Br2Cl", "space_group": "P-3m1", "property": "orbital make-up of the electronic states", "method": {"name": "r²SCAN+rVV10, with Löwdin's projections of the states", "program": "our DFT code", "known_error": "In our tests on 61 crystals, our DFT code and VASP agreed within 0.05 eV on a centre and 1 point on a share nine times in ten, but another choice of orbitals often changes a share by 10 to 60% of itself, and typically moves a centre by 0.1 eV, or by 0.3 for an early metal's d and 0.7 for a metal's p."}, "notes": ["Our DFT code projects the states on free atoms' orbitals, made orthogonal by Löwdin's method, and our own script averages over energy, so counts and shares are approximate.", "A shell's centre is the mean energy of the middle 80% of its filled states, over all its element's atoms, and its marks are the means around their 10% and 90% points. Its count includes its share of the bonds, so a formally empty shell has one too.", "Energies are from the valence-band top, and states are counted down to −17 eV. A shell may have gaps between its marks, so its centre is a mean and needn't be a level. Weight in a distant band can pull a mark far out, and the centre too.", "The shares of the highest filled and the lowest empty state are means over any states that are degenerate with them. Those within 0.3 eV can differ, since a flatter band nearby can outweigh that state.", "These states are calculated without spin–orbit coupling, which would split Br 4p.", "The remaining notes are on the crystal's structure and ground state.", "Nearly all the compounds of Fr from which the hull is built are copies of like elements' compounds, so a missing competing phase is likelier than usual.", "The gap of a halide in r²SCAN+rVV10 is typically 25 to 35% too narrow, by our tests.", "With spin–orbit coupling a gap in r²SCAN+rVV10 is usually too narrow, so it needn't be nearer the real one than the gap without."], "caution": "Some of these results are doubtful; see the notes after them.", "values": {"filled_shells": {"Br 4p": {"electrons_per_atom": 5.8, "centre_eV": -0.23, "lower_mark_eV": -0.7, "upper_mark_eV": 0.0}, "Cl 3p": {"electrons_per_atom": 5.8, "centre_eV": -0.66, "lower_mark_eV": -1.0, "upper_mark_eV": -0.3}}, "shares_within_0.3_eV_of_the_valence_band_top_percent": {"Br 4p": 88, "Cl 3p": 7, "the rest": 5}, "shares_within_0.3_eV_of_the_conduction_band_bottom_percent": {"Br 4p": 1, "the rest": 98}, "shares_of_the_highest_filled_state_percent": {"Br 4p": 81, "Cl 3p": 10, "the rest": 8}, "shares_of_the_lowest_empty_state_percent": {"the rest": 100}}, "structure": {"cell": {"a": 5.136, "c": 12.593}, "sites": [["Fr", "1a", 0, 0, 0], ["Fr", "2d", "1/3", "2/3", 0.3449], ["Br", "2d", "1/3", "2/3", 0.8274], ["Cl", "1b", 0, 0, 0.5]], "relaxed_in": "r²SCAN+rVV10", "starting_structure": "a guess, made by putting other elements into another crystal's structure, with its cell estimated from like compounds, by learned potentials and a fit to DFT's volumes"}, "ground_state": {"method": "r²SCAN+rVV10", "program": "our DFT code", "energy_above_hull_meV_per_atom": 54, "magnetic_order": "none"}, "notes_on_the_results": {"notes": ["The rest of the states lies in shells that aren't named, such as most elements' outer s, or in no orbital, as between the atoms. At the conduction-band bottom it is so large that the named shells are a poor description. Most metals' empty p shells aren't projected on, so their neighbours' counts and shares take in part of that weight."]}, "run_times": {"this_property": ["Our DFT code, r²SCAN+rVV10 single point with density of states (6 atoms, 108 k-points, 845-point k-mesh for the density of states): 19 s on 16 vCPUs (Intel Xeon)."]}}